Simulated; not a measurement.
{"series": "Reactions with BCl3 in the gas: exchange of ligands, by its B–Cl, at a precursor's CH3", "what_changes": "the precursor, which may be a fragment of one or the product of its earlier exchanges, and may never have been made", "about": "These values are gathered from the members' own records, and the series may have further members that aren't given here. A pair of members is compared in the methods that have both. The methods disagree on it if two put it in opposite orders, each by more than any stated margin, and it's otherwise too close to tell if one is within that margin. Signs are counted likewise. A percentage is null where the mean size is within the margin. Agreement between methods doesn't show that they're right.", "quantities": [{"quantity": "the reaction's enthalpy at 298 K, in kJ/mol", "methods_and_checks": ["Single points in def2-TZVPD in PySCF, on ωB97X-D3(BJ) structures (or in a few cases ωB97X-V's) that the learned potential OrbMol-v2 proposed, with harmonic thermal terms. Each is one reaction of free molecules in the gas, which was listed by rule, and the pair may react faster in another way. Against measurements on small molecules, ωB97M-V missed three of our five marks. Its reaction enthalpies are off by 7 kJ/mol on average (8%) in 27 cases with no transition metal, which passed, and by 20 (24%) in 14 with one, which missed. Its 16 rates of abstraction are off threefold on average, which passed. Its 12 other rates are off twentyfold, and their changes between like cases by 106%, which missed. The worst are its only two of transition metals: Ti(NMe2)4 with NH3 is ten million times too slow, for no known reason, and Fe(CO)4 with H2, which changes spin, 20,000 times too fast. Its 20 activation energies are off by 7 kJ/mol (42%), which missed. In that order CCSD(T), which lacks that Ti case, is off by 6%, 16%, elevenfold, eightfold and 21%. Four more cases have no calculated rate. Nearly all the rates are of silanes and germanes, and none is of Mo, W, Ru, Rh or Ir, nor of an exchange between centres, a silylation, an addition to an oxo or a transfer of O."], "members": [{"member": "Al(CH3)2Cl + BCl3 → Al(CH3)Cl2 + BCl2CH3", "ωB97M-V": -96.4, "PW6B95-D3(BJ)": -95.4, "PBE0-D3(BJ)": -95.1, "r²SCAN-D4": -96.7}, {"member": "AlH(CH3)2 + BCl3 → AlH(CH3)Cl + BCl2CH3", "note": "Its own record has doubts.", "ωB97M-V": -109.6, "PW6B95-D3(BJ)": -108.5, "PBE0-D3(BJ)": -108.1, "r²SCAN-D4": -109.3}, {"member": "Ga(CH3)3 + BCl3 → Ga(CH3)2Cl + BCl2CH3", "ωB97M-V": -91.7, "PW6B95-D3(BJ)": -92.4, "PBE0-D3(BJ)": -92.1, "r²SCAN-D4": -92.6}, {"member": "In(CH3)3 + BCl3 → In(CH3)2Cl + BCl2CH3", "ωB97M-V": -103.3, "PW6B95-D3(BJ)": -105.0, "PBE0-D3(BJ)": -104.6, "r²SCAN-D4": -106.9}, {"member": "Pt(CH3)2(cod) + BCl3 → Pt(CH3)(cod)Cl + BCl2CH3 (cod is 1,5-cyclooctadiene, C8H12)", "note": "Its own record has doubts.", "ωB97M-V": -62.2, "PW6B95-D3(BJ)": -63.9, "PBE0-D3(BJ)": -63.3, "r²SCAN-D4": -62.1}, {"member": "Pt(MeCp)(CH3)3 + BCl3 → Pt(MeCp)(CH3)2Cl + BCl2CH3 (MeCp is methylcyclopentadienyl, C6H7)", "note": "Its own record has doubts.", "ωB97M-V": -15.0, "PW6B95-D3(BJ)": -16.7, "PBE0-D3(BJ)": -16.4, "r²SCAN-D4": -16.2}, {"member": "Ti(CH3)Cl3 + BCl3 → TiCl4 + BCl2CH3", "ωB97M-V": -88.2, "PW6B95-D3(BJ)": -95.7, "PBE0-D3(BJ)": -96.4, "r²SCAN-D4": -103.1}], "agreement": {"margin": 4.0, "all methods": {"on_each_member's_sign": {"agree": 7, "disagree": 0}, "on_each_pair's_order": {"agree": 16, "disagree": 1, "too_close_to_tell": 4}}, "PW6B95-D3(BJ) against ωB97M-V": {"on_each_member's_sign": {"agree": 7, "disagree": 0}, "on_each_pair's_order": {"agree": 17, "disagree": 0, "too_close_to_tell": 4}, "mean_difference": -1.6, "mean_absolute_difference_as_percent_of_the_mean_size": 2.7, "mean_absolute_difference_in_changes_between_members_as_percent_of_their_mean_size": 8.6}, "PBE0-D3(BJ) against ωB97M-V": {"on_each_member's_sign": {"agree": 7, "disagree": 0}, "on_each_pair's_order": {"agree": 17, "disagree": 0, "too_close_to_tell": 4}, "mean_difference": -1.37, "mean_absolute_difference_as_percent_of_the_mean_size": 2.7, "mean_absolute_difference_in_changes_between_members_as_percent_of_their_mean_size": 9.5}, "r²SCAN-D4 against ωB97M-V": {"on_each_member's_sign": {"agree": 7, "disagree": 0}, "on_each_pair's_order": {"agree": 17, "disagree": 1, "too_close_to_tell": 3}, "mean_difference": -2.93, "mean_absolute_difference_as_percent_of_the_mean_size": 3.8, "mean_absolute_difference_in_changes_between_members_as_percent_of_their_mean_size": 14.4}}}, {"quantity": "the enthalpy of the fastest path's highest saddle over the free reactants at 298 K, in kJ/mol", "methods_and_checks": ["Single points in def2-TZVPD in PySCF, on ωB97X-D3(BJ) structures (or in a few cases ωB97X-V's) that the learned potential OrbMol-v2 proposed, with harmonic thermal terms. Each is one reaction of free molecules in the gas, which was listed by rule, and the pair may react faster in another way. Against measurements on small molecules, ωB97M-V missed three of our five marks. Its reaction enthalpies are off by 7 kJ/mol on average (8%) in 27 cases with no transition metal, which passed, and by 20 (24%) in 14 with one, which missed. Its 16 rates of abstraction are off threefold on average, which passed. Its 12 other rates are off twentyfold, and their changes between like cases by 106%, which missed. The worst are its only two of transition metals: Ti(NMe2)4 with NH3 is ten million times too slow, for no known reason, and Fe(CO)4 with H2, which changes spin, 20,000 times too fast. Its 20 activation energies are off by 7 kJ/mol (42%), which missed. In that order CCSD(T), which lacks that Ti case, is off by 6%, 16%, elevenfold, eightfold and 21%. Four more cases have no calculated rate. Nearly all the rates are of silanes and germanes, and none is of Mo, W, Ru, Rh or Ir, nor of an exchange between centres, a silylation, an addition to an oxo or a transfer of O."], "members": [{"member": "Al(CH3)2Cl + BCl3 → Al(CH3)Cl2 + BCl2CH3", "ωB97M-V": 8.8, "PW6B95-D3(BJ)": 7.1, "PBE0-D3(BJ)": 3.6, "r²SCAN-D4": 4.4}, {"member": "AlH(CH3)2 + BCl3 → AlH(CH3)Cl + BCl2CH3", "note": "Its own record has doubts.", "ωB97M-V": 2.1, "PW6B95-D3(BJ)": 0.0, "PBE0-D3(BJ)": -2.9, "r²SCAN-D4": -3.0}, {"member": "Ga(CH3)3 + BCl3 → Ga(CH3)2Cl + BCl2CH3", "ωB97M-V": 18.9, "PW6B95-D3(BJ)": 19.8, "PBE0-D3(BJ)": 16.0, "r²SCAN-D4": 14.4}, {"member": "In(CH3)3 + BCl3 → In(CH3)2Cl + BCl2CH3", "ωB97M-V": 15.5, "PW6B95-D3(BJ)": 16.5, "PBE0-D3(BJ)": 14.2, "r²SCAN-D4": 11.4}, {"member": "Pt(CH3)2(cod) + BCl3 → Pt(CH3)(cod)Cl + BCl2CH3 (cod is 1,5-cyclooctadiene, C8H12)", "note": "Its own record has doubts.", "ωB97M-V": 13.6, "PW6B95-D3(BJ)": 14.7, "PBE0-D3(BJ)": 10.6, "r²SCAN-D4": 22.2}, {"member": "Pt(MeCp)(CH3)3 + BCl3 → Pt(MeCp)(CH3)2Cl + BCl2CH3 (MeCp is methylcyclopentadienyl, C6H7)", "note": "Its own record has doubts.", "ωB97M-V": 63.7, "PW6B95-D3(BJ)": 62.6, "PBE0-D3(BJ)": 62.3, "r²SCAN-D4": 63.1}, {"member": "Ti(CH3)Cl3 + BCl3 → TiCl4 + BCl2CH3", "ωB97M-V": 76.2, "PW6B95-D3(BJ)": 63.2, "PBE0-D3(BJ)": 69.2, "r²SCAN-D4": 69.7}], "agreement": {"margin": 4.0, "all methods": {"on_each_member's_sign": {"agree": 5, "disagree": 0, "too_close_to_tell": 2}, "on_each_pair's_order": {"agree": 17, "disagree": 1, "too_close_to_tell": 3}}, "PW6B95-D3(BJ) against ωB97M-V": {"on_each_member's_sign": {"agree": 6, "disagree": 0, "too_close_to_tell": 1}, "on_each_pair's_order": {"agree": 18, "disagree": 0, "too_close_to_tell": 3}, "mean_difference": -2.13, "mean_absolute_difference_as_percent_of_the_mean_size": 10.5, "mean_absolute_difference_in_changes_between_members_as_percent_of_their_mean_size": 15.1}, "PBE0-D3(BJ) against ωB97M-V": {"on_each_member's_sign": {"agree": 5, "disagree": 0, "too_close_to_tell": 2}, "on_each_pair's_order": {"agree": 19, "disagree": 0, "too_close_to_tell": 2}, "mean_difference": -3.69, "mean_absolute_difference_as_percent_of_the_mean_size": 13.0, "mean_absolute_difference_in_changes_between_members_as_percent_of_their_mean_size": 7.9}, "r²SCAN-D4 against ωB97M-V": {"on_each_member's_sign": {"agree": 6, "disagree": 0, "too_close_to_tell": 1}, "on_each_pair's_order": {"agree": 18, "disagree": 1, "too_close_to_tell": 2}, "mean_difference": -2.37, "mean_absolute_difference_as_percent_of_the_mean_size": 17.0, "mean_absolute_difference_in_changes_between_members_as_percent_of_their_mean_size": 16.2}}}]}